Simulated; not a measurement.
{"property": "local vibrational modes of a defect", "host": "4H-SiC", "formula": "SiC", "defect": "As on a site of Si paired with N on a site of C", "symbol": "As_Si–N_C", "charge": "0", "space_group_of_the_host": "P6_3mc", "series": ["Local modes of N on a site of C paired with another defect, in 4H-SiC", "Local modes of As_Si–N_C in 4H-SiC, by charge", "Local modes of As_Si–N_C(0) across hosts"], "method": "Every value is calculated by DFT, and not measured, in the plane-wave PAW program VASP 6.6.1, and is in the meta-GGA r²SCAN unless it's under another method's name. The cell has 96 sites, on the lattice of r²SCAN in our DFT code, with one mean-value k-point, a cutoff of 500 eV and the PAW files As_GW, C_GW_new, N_GW_new and Si. Each run began with a rough one in PBEsol. The form and spin that it starts from were the lowest at this charge in HSE06, in a search of many sites, shapes and spins in our DFT code, on an earlier build, in which this charge is stable for some Fermi levels. That leaves out states whose carrier spreads into the host's bands. Such a search misses a lower form in about 4% of cases. r²SCAN relaxed that start, and moved the light atom (N#1) by ±0.02 Å along three axes. The other force constants began as the perfect supercell's in r²SCAN, with guessed springs for new bonds. Those that a local mode needs were then calculated, by further moves along it, until at least 95% of it lay along calculated moves. That analysis is by our own code. To compare methods, the screened hybrid HSE06 and the GGAs PBEsol and RPBE were each set to relax the defect in that cell, and to move one light atom there along its stiffest axis. All keep that one lattice. Each method's own would change its values. There is no dispersion term, spin–orbit coupling, temperature or zero-point expansion of the lattice.", "lab_check": "For modes of heavier atoms, r²SCAN passed a check against 45 measured lines in semiconductors, with none in an oxide. It found no mode for one. Its harmonic values of the rest were 2.0% off on average and 9% at worst, and its changes between defects in one host were 8% off, with the right sign in 269 of the 270 that were over 3%. HSE06 was about 2% off, and PBEsol and RPBE 3 to 4% too low. Over both H and heavier atoms, 45 isotope shifts were 4.6% off. Most of the measured lines were read in abstracts, reviews and tables, and no mode in a gap of the host's bands was among them.", "known_error": "In 95 defects in oxides, nitrides and other crystals with wide gaps, a cell of about twice this size changed local modes by 0.5% on average and 2.6% at most, but for one that relaxed otherwise. A 2×2×2 k-mesh changed those of about 120 defects by 0.2% on average and 3% at most. Harder PAW files at 950 eV changed 115 defects' modes by 0.5% on average and 7% at most. Moving every atom changed three defects' by at most 0.2%. A mode near a band's edge can count as local in one cell and not in another, and one can be missed if it's weakly localised, above all in a gap, or if it lies mostly on a displaced neighbour. Under 1,000 cm⁻¹ HSE06's values, which come from its forces, are now and then rough. ", "definitions": "A local mode here lies outside the perfect crystal's phonon bands (over 1% above their top, or in a gap and 2.5% clear of them), and has at least 30% of its kinetic energy on the light atoms and their neighbours. The defect's other atoms may have modes of their own, which are given apart, and only where they were calculated and lie over 2% above the bands. The point group is that of the atoms within about 3 Å of the defect, to 0.05 Å. Modes that it makes degenerate are given as one, at their mean, since the cell's shape and its k-points can split them, and can lower the point group too. Wavenumbers are harmonic unless they're called anharmonic, and are for each element's commonest isotope. Whether a mode shows in infrared absorption or Raman scattering isn't calculated. A light atom's force constants and own wavenumbers are with every other atom held, along its three principal axes, and aren't lines of a spectrum. Its quartiles are those of the wavenumbers among which its kinetic energy along that axis is shared once all atoms move. Inside the host's bands these are rough, since they rest mostly on the perfect crystal's force constants, and are no sharp lines. A small v is a vacancy.", "structure_in_r²SCAN": {"shape": "One As lies on a 4-fold site of Si, with 3 C at 1.96 to 1.98 Å. One N lies 0.65 Å from a 4-fold site of C, with 3 Si at 1.74 to 1.77 Å. Those two atoms are 2.60 Å apart.", "point_group": "Cs", "atoms_Å": {"N#1": "0.000 0.000 0.000", "Si#2": "0.004 0.482 -1.667", "Si#3": "-1.515 -0.374 0.819", "Si#4": "1.523 -0.368 0.819", "As#5": "0.023 2.431 0.935"}, "largest_force_left_eV/Å": 0.005}, "electrons_in_r²SCAN": {"net_spin_μB": 0, "least_gap_within_one_spin_at_the_k_point_eV": 1.67, "energies_of_other_net_spins_above_it_unrelaxed_eV": {"2 μB": 1.69}}, "top_of_the_host's_phonon_bands_in_r²SCAN": "956 cm⁻¹, from the force constants of a perfect cell of 160 sites. Those lack the long-range field of the longest longitudinal optical waves, which may lie higher, or in a gap. Without that field a gap among the optical bands can also close, and a mode in it then isn't listed.", "local_modes": "In r²SCAN none was found about N#1, whose motion is shared among the host's own modes, or only weakly localised.", "light_atoms_in_r²SCAN": [{"atom": "N#1", "neighbours_Å": {"Si#2": 1.736, "Si#3": 1.762, "Si#4": 1.768}, "principal_axes": [{"axis": "-0.12 -0.36 0.92", "force_constant_eV/Å²": 32.5, "own_wavenumber_cm⁻¹": 794, "quartiles_cm⁻¹": [770, 880, 910]}, {"axis": "-0.99 0.03 -0.12", "force_constant_eV/Å²": 31.0, "own_wavenumber_cm⁻¹": 776, "quartiles_cm⁻¹": [760, 850, 880]}, {"axis": "-0.02 0.93 0.36", "force_constant_eV/Å²": 10.9, "own_wavenumber_cm⁻¹": 460, "quartiles_cm⁻¹": [410, 460, 480]}]}], "own_wavenumber_of_N#1_along_its_stiffest_axis": {"by_method_cm⁻¹": {"r²SCAN": 794, "HSE06": 802, "PBEsol": 776, "RPBE": 778}, "methods'_range_as_%_of_their_mean": 3.4}, "bonds_by_method_Å": {"mean from N#1 to Si#2, Si#3 and Si#4": {"r²SCAN": 1.755, "HSE06": 1.753, "PBEsol": 1.763, "RPBE": 1.764}}, "host_crystal": {"primitive_cell_Å": ["3.0779 0.0000 0.0000", "-1.5390 2.6655 0.0000", "0.0000 0.0000 10.0772"], "supercell_matrices": {"96 sites": [[4, 2, 0], [-2, 2, 0], [1, 2, 1]]}}, "run_times": ["r²SCAN relaxation, force constants and local modes, in VASP, in the small cell (96 atoms): 571 s on 16 vCPUs (AMD EPYC).", "HSE06 relaxation and displacements, in VASP, in the small cell (96 atoms): 836 s on 32 vCPUs (AMD EPYC).", "PBEsol relaxation and displacements, in VASP, in the small cell (96 atoms): 142 s on 16 vCPUs (AMD EPYC).", "RPBE relaxation and displacements, in VASP, in the small cell (96 atoms): 196 s on 16 vCPUs (AMD EPYC).", "r²SCAN single point at another spin, in VASP, in the small cell (96 atoms): 152 s on 16 vCPUs (AMD EPYC)."]}